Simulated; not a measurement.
{"formula": "Cd2PAt", "space_group": "I-42d", "property": "electric field gradients and quadrupole couplings", "method": {"name": "r²SCAN+rVV10", "program": "dft", "known_error": "In our tests on 74 crystals, 83 quadrupole couplings of various elements lay typically 10% from the measured ones, and within 25% four times in five, though small ones can be far off."}, "notes": ["The gradients are for atoms at rest. Vzz is the tensor's principal value of largest size.", "Spin–orbit coupling is left out, which can move the gradients at and beside At. In our tests it moved some heavy elements' by next to nothing, and Bi's in Bi₂Se₃ by over half.", "We haven't compared a gradient at At with measurement, so the known error doesn't cover it.", "The remaining notes are on the crystal's structure and ground state.", "Nearly all the compounds of At from which the hull is built are copies of like elements' compounds, so a missing competing phase is likelier than usual.", "Spin–orbit coupling, left out unless a result names it, is strong in At. In our r²SCAN tests it raised four astatides' formation energies by 0.2 eV per At atom, lowered KAtF₄'s by as much, and narrowed the astatides' gaps by up to 0.9 eV.", "The ground state's two gaps alone don't show whether spin–orbit coupling has inverted the bands.", "The gap in r²SCAN+rVV10 is typically 20 to 30% too narrow, by our tests.", "With spin–orbit coupling a gap in r²SCAN+rVV10 is usually too narrow, unless the bands are inverted, so it needn't be nearer the real one than the gap without."], "values": {"sites": {"Cd": {"Vzz_1e21_V_per_m2": -25.7, "asymmetry": 0.33}, "P": {"Vzz_1e21_V_per_m2": 0.72, "asymmetry": 0.0}, "At": {"Vzz_1e21_V_per_m2": -15.9, "asymmetry": 0.0, "Vzz_axis": "along c"}}}, "structure": {"cell": {"a": 6.437, "c": 12.591}, "sites": [["Cd", "8d", 0.1569, 0.25, 0.125], ["P", "4a", 0, 0, 0], ["At", "4b", 0, 0, 0.5]], "relaxed_in": "r²SCAN+rVV10", "starting_structure": "a guess, made by putting other elements into another crystal's structure, with its cell estimated from like compounds, by learned potentials and a fit to DFT's volumes"}, "ground_state": {"method": "r²SCAN+rVV10", "program": "dft", "energy_above_hull_meV_per_atom": 3, "magnetic_order": "none"}, "notes_on_the_results": {"notes": ["By Löwdin's projections, At's p orbital along the axis of Vzz holds 1.88 electrons, and the two across it 1.86 each on average. These counts move charge from anions to cations, so they compare only between sites with like neighbours, and to about 0.03 electron. In our tests an imbalance of under 0.2 electron followed the gradient poorly."]}, "run_times": {"this_property": ["r²SCAN+rVV10 single point with electric field gradients (8 atoms, 147 k-points): 45 s on 4 vCPUs (Intel Xeon).", "r²SCAN+rVV10 single point (8 atoms, 147 k-points): 53 s on 4 vCPUs (Intel Xeon).", "Together these used 6.5 vCPU-minutes."]}}